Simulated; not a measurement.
{"title": "Ordered monolayers of R–OH (R = phenyl) on bare α-Al₂O₃(0001)", "method": "Plane-wave PAW DFT in VASP 6.6.1, at 0 K with no vibrations. rev-vdW-DF2 relaxed the structures, and r²SCAN+rVV10, optB88-vdW and BEEF-vdW are single points on those. The three vdW-DFs use VASP's recommended PAW datasets at 500 eV, and r²SCAN+rVV10 harder ones at 600 eV. The single points have real-space projectors, a dipole correction and on a metal a finer mesh of k-points than the relaxations. Smearing is Gaussian, of 0.15 eV on a metal and otherwise 0.03, and energies are extrapolated to none. At each density, rigid molecules with extended chains were packed from random starts, the learned potential PET-MAD-S with D3 relaxed and varied the best of those, and DFT relaxed the lowest few. The free molecule is the lowest of up to four conformers, with its chain extended. A second search on the potential began from the lowest arrangements of the heads and their protons that it had found with ethyl tails.", "known_errors": "This kind of calculation missed our marks against measured monolayers, each of which was compared at its measured density, or else at the one with the lowest energy per molecule. For 33 layers the change of work function was off by 0.5 to 0.6 eV (69 to 87%, by the functional), mostly too negative, which is about as poor as guessing one value. Only 8 of those were measured from a clean face, and there rev-vdW-DF2 was off by 0.4 eV (56%). The tilts of 22 were off by 23° (109%), mostly too large. The thicknesses of 13 were off by 18%, and the densities of 18 by 19%, both mostly too small. The energies are unchecked. A second, harder search of 55 random layers found a packing over 0.1 eV lower for 3 of them, by up to 0.3 eV (16%). It moved their changes of work function, which depend strongly on the packing, by about 0.14 eV (12%) on average, and by up to 1.6 eV. Finer k-points moved 16 layers' energies by at most 0.02 eV (0.3% on average). The layer is a perfect crystal with at most three molecules in its cell, on a flat face. So small a cell can space the heads unevenly, which overstates a layer's crowding. A real layer has disordered chains, domains and pinholes, and may rebuild the face, as thiolates do on Cu, Ag and Au by binding adatoms. The search started from the stated form of the head, with acidic protons free to move, so another form may be lower. No barrier to forming the layer, or to its falling apart, was calculated. The energies leave out the entropy that a gas loses on binding, and any solvent, so they don't by themselves say which density forms. ", "face": {"name": "bare α-Al₂O₃(0001)", "made": "The slab was cut from the bulk crystal, with 4 Al–O₃–Al layers, of which the lowest is held. Its back is bare and relaxed. It keeps the lattice constants of r²SCAN+rVV10, and was relaxed again in each layer's own cell."}, "molecule": {"formula": "C₆H₆O", "smiles": "Oc1ccccc1", "R": "phenyl"}, "equation": "R–OH → RO* + H*", "notation": "* marks what is on the face, and a negative energy is downhill from the clean face and the gas. The H* is on one of the face's anions. A tilt is from the face's normal, and the thickness runs from the clean face's highest atom to each molecule's highest, both other than H, and is averaged over the cell's molecules. The change of work function is that of the vacuum level over the face, against that under the slab. It leaves out band bending.", "layers": [{"molecules_per_nm²": 5.11, "area_per_molecule_Å²": 19.6, "molecules_in_the_cell": 2, "k_points": "2×4", "energy_of_the_equation_per_molecule_eV": {"rev-vdW-DF2": -1.94, "r²SCAN+rVV10": -2.07, "optB88-vdW": -2.18, "BEEF-vdW": -1.7}, "energy_per_area_in_rev-vdW-DF2_eV_per_nm²": -9.9, "change_of_work_function_eV": {"rev-vdW-DF2": 1.49, "r²SCAN+rVV10": 1.66, "optB88-vdW": 1.51, "BEEF-vdW": 1.63}, "tilt_of_each_tail_degrees": [15, 16], "thickness_Å": 6.2, "each_molecule's_bonds_to_the_face_Å": ["O–Al 1.69", "O–Al 1.71"], "packings_relaxed_with_the_potential": 334, "DFT's_other_packings_above_it_eV_per_molecule": [0.03, 0.04]}, {"molecules_per_nm²": 3.41, "area_per_molecule_Å²": 29.3, "molecules_in_the_cell": 2, "k_points": "3×3", "energy_of_the_equation_per_molecule_eV": {"rev-vdW-DF2": -2.2, "r²SCAN+rVV10": -2.36, "optB88-vdW": -2.4, "BEEF-vdW": -1.85}, "energy_per_area_in_rev-vdW-DF2_eV_per_nm²": -7.5, "change_of_work_function_eV": {"rev-vdW-DF2": 0.09, "r²SCAN+rVV10": 0.17, "optB88-vdW": 0.1, "BEEF-vdW": 0.18}, "tilt_of_each_tail_degrees": [17, 89], "thickness_Å": 4.5, "each_molecule's_bonds_to_the_face_Å": ["O–Al 1.73", "O–Al 1.79, C–Al 2.24"], "packings_relaxed_with_the_potential": 352, "DFT's_other_packings_above_it_eV_per_molecule": [0.08, 0.17]}, {"molecules_per_nm²": 2.56, "area_per_molecule_Å²": 39.1, "molecules_in_the_cell": 1, "k_points": "2×4", "energy_of_the_equation_per_molecule_eV": {"rev-vdW-DF2": -2.21, "r²SCAN+rVV10": -2.34, "optB88-vdW": -2.43, "BEEF-vdW": -1.85}, "energy_per_area_in_rev-vdW-DF2_eV_per_nm²": -5.6, "change_of_work_function_eV": {"rev-vdW-DF2": -0.42, "r²SCAN+rVV10": -0.38, "optB88-vdW": -0.43, "BEEF-vdW": -0.37}, "tilt_of_each_tail_degrees": [73], "thickness_Å": 3.9, "each_molecule's_bonds_to_the_face_Å": ["O–Al 1.78"], "packings_relaxed_with_the_potential": 154, "DFT's_other_packings_above_it_eV_per_molecule": [0.3, 0.32]}], "between_the_densities": {"molecules_per_nm²_with_the_lowest_energy_per_molecule": {"rev-vdW-DF2": 2.56, "r²SCAN+rVV10": 3.41, "optB88-vdW": 2.56, "BEEF-vdW": 3.41}, "one_density_is_within_0.05_eV_of_the_lowest_in_every_method": true, "energy_of_each_added_molecule_eV": {"from 2.56 to 3.41 per nm²": {"rev-vdW-DF2": -2.2, "r²SCAN+rVV10": -2.4, "optB88-vdW": -2.3, "BEEF-vdW": -1.9}, "from 3.41 to 5.11 per nm²": {"rev-vdW-DF2": -1.4, "r²SCAN+rVV10": -1.5, "optB88-vdW": -1.7, "BEEF-vdW": -1.4}}, "note": "An added molecule's energy is a small difference between two layers, which magnifies their errors several times."}, "structure_of_one_layer": {"molecules_per_nm²": 5.11, "cell_Å": [[2.695, 7.779, 0.0], [-4.491, 1.556, 0.0], [0.0, 0.0, 30.0]], "atoms_Å": ["Al -4.49 1.56 1.00 held", "O -1.57 0.59 1.14 held", "O -0.62 3.01 1.14 held", "O -3.19 2.62 1.14 held", "Al -3.59 4.15 2.00 held", "Al -1.80 2.08 2.30", "O 0.61 4.04 3.29", "O -0.22 1.62 3.30", "O -2.19 3.66 3.29", "Al -0.00 0.00 4.18", "Al 0.90 2.59 4.62", "O -0.61 3.21 5.51", "O -3.39 2.53 5.51", "O 1.31 8.26 5.57", "Al -1.82 2.13 6.48", "Al 0.05 0.00 6.76", "O -2.02 3.59 7.65", "O -2.94 1.12 7.66", "O -0.33 1.58 7.76", "Al 1.06 2.73 8.38", "Al -0.90 4.67 1.00 held", "O -2.47 5.26 1.14 held", "O -1.52 7.68 1.14 held", "O 0.40 5.74 1.14 held", "Al 0.00 7.26 2.00 held", "Al -2.69 6.74 2.30", "O -0.27 8.72 3.32", "O -1.11 6.30 3.30", "O 1.40 6.79 3.30", "Al -0.90 4.66 4.19", "Al 0.01 7.27 4.65", "O -1.55 7.90 5.50", "O 0.24 5.64 5.50", "O -2.26 5.13 5.45", "Al 1.81 5.10 6.39", "Al -0.86 4.68 6.82", "O 1.56 6.75 7.83", "O 0.69 4.28 7.64", "O -1.29 6.27 7.61", "Al -0.12 7.31 8.36", "O 1.68 -2.17 10.05", "C 1.83 -1.78 11.35", "C 1.24 -0.61 11.83", "C 1.37 -0.28 13.18", "C 2.09 -1.10 14.05", "C 2.69 -2.25 13.56", "C 2.56 -2.60 12.21", "H 0.67 0.03 11.15", "H 0.90 0.64 13.54", "H 2.18 -0.83 15.10", "H 3.27 -2.90 14.22", "H 3.01 -3.52 11.83", "O 0.66 2.48 10.02", "C 0.88 2.87 11.31", "C 2.10 3.41 11.72", "C 2.28 3.75 13.07", "C 1.26 3.57 14.00", "C 0.04 3.04 13.57", "C -0.15 2.69 12.24", "H 2.91 3.54 11.00", "H 3.24 4.17 13.38", "H 1.42 3.84 15.04", "H -0.78 2.90 14.28", "H -1.10 2.27 11.90", "H -0.82 1.48 8.60", "H 1.90 6.20 8.57"]}, "run_times": ["rev-vdW-DF2 relaxation of a molecule in VASP, with the learned potential PET-MAD-S choosing the steps (13 atoms): 161 s on 32 vCPUs (AMD EPYC).", "single points of a molecule in VASP, in rev-vdW-DF2, optB88-vdW, BEEF-vdW (13 atoms): 359 s on 32 vCPUs (AMD EPYC).", "single points of a molecule in VASP, in r²SCAN+rVV10 (13 atoms): 249 s on 32 vCPUs (AMD EPYC).", "search over packings with the learned potential PET-MAD-S and D3, 12 runs (58 to 86 atoms): 325 to 711 s each on 32 vCPUs (AMD EPYC, Intel Xeon).", "rev-vdW-DF2 relaxation in VASP, with the learned potential PET-MAD-S choosing the steps, 12 runs (53 to 86 atoms): 290 to 1,072 s each on 32 vCPUs (AMD EPYC, Intel Xeon).", "rev-vdW-DF2 relaxation in VASP, with the learned potential PET-MAD-S choosing the steps, 3 runs (40 atoms): 416 to 460 s each on 16 vCPUs (AMD EPYC, Intel Xeon).", "single points in VASP, in rev-vdW-DF2, optB88-vdW, BEEF-vdW, 4 runs (53 to 86 atoms): 295 to 965 s each on 32 vCPUs (AMD EPYC, Intel Xeon).", "single points in VASP, in r²SCAN+rVV10, 5 runs (40 to 86 atoms): 438 to 1,789 s each on 32 vCPUs (AMD EPYC, Intel Xeon).", "single points in VASP, in rev-vdW-DF2, with spin, 3 runs (53 to 86 atoms): 302 to 401 s each on 32 vCPUs (AMD EPYC).", "single points in VASP, in rev-vdW-DF2, optB88-vdW, BEEF-vdW (40 atoms): 376 s on 16 vCPUs (Intel Xeon).", "search over packings with the learned potential PET-MAD-S and D3, 6 runs (49 to 53 atoms): 206 to 434 s each on 16 vCPUs (AMD EPYC, Intel Xeon)."]}